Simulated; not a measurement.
{"reaction": "SiH2I2 + (CH3)2NNH2 → SiH2INHN(CH3)2 + HI", "what": "Protolysis in the gas: the CH3N(CH3)NH of (CH3)2NNH2 takes the place of I on Si, and that leaves with its H.", "about": "One reaction of two uncharged molecules in the gas. The first is a precursor for atomic layer or chemical vapour deposition, a fragment of one or the product of its earlier exchanges, and the other a co-reactant, etchant, by-product or radical that it may meet. Such reactions run where doses overlap, and are only analogues of those on a surface. The reaction was listed by rule, so the same pair may react faster in another way, and its molecules may never have been made. Each is taken as a monomer, though some, such as BH3 and many of Al's, dimerise. Formulas show which atoms are joined, and no multiple bonds.", "method": {"program": "PySCF 2.15.1, in Gaussian basis sets with density fitting. Elements beyond Kr have scalar-relativistic core potentials, and lighter ones no relativity.", "search": "The learned potential OrbMol-v2 searched each molecule's shapes, conformers and spins. It sought the path from random guesses with the bonds half made, and by drawing the free molecules together, and followed each saddle down on both sides. Isomers of one complex are taken to interconvert freely.", "structures": "The lowest few forms of each molecule and the lowest path's saddles were relaxed in ωB97X-D3(BJ), in def2-TZVP with def2-SVP on C and H. So were that path's intermediates, and the reactants' complex and the deepest one where the potential binds them by over 34 kJ/mol, in one whole spin. That functional also gave the harmonic vibrations (by finite differences), the dipoles, the Mayer bond orders and the Hirshfeld charges, whose free atoms are spherical, spin-restricted Hartree–Fock ones.", "energies": "Single points on those structures in def2-TZVPD, with no counterpoise correction. ωB97M-V is the main method, and each molecule has the spin that is lowest in it. Open shells are unrestricted, and so is a singlet saddle, pair's complex or molecule with a partly filled d shell, where ωB97X-D3(BJ) finds that lower. Those states were tested for stability only in that functional, from which the others start. The d⁰ molecules of Cr, Ru and Os were tested too, unless a doubt says otherwise, but are taken as open shells only where all four functionals prefer that by 8 kJ/mol or more, since exact exchange favours it. Other singlet molecules are restricted and untested. r²SCAN has no exact exchange, and usually puts barriers too low. Spin–orbit coupling is left out, but for the levels of free O, OH and halogen atoms, which are from separate first-order PBE0 runs in our DFT code.", "CCSD(T)": "On restricted Hartree–Fock orbitals with a frozen core, in def2-TZVPP, plus MP2's change on going to def2-QZVPP. It isn't extrapolated to a complete basis. Transition metals' outer s and p shells, and the d shells of Ga to Br and In to I, are correlated in these valence bases with no counterpoise correction, which overbinds their saddles and complexes (by up to 26 kJ/mol, or 39%, in a few tests in MP2).", "thermal_terms": "Ideal gases at 1 bar, of rigid rotors with unscaled harmonic vibrations, each in one conformer. The entropy of modes under about 100 cm⁻¹ is damped by Grimme's formula. All the methods share these terms.", "rates": "Transition-state theory from the free reactants over each saddle, with Eckart's tunnelling. That is in series with their meeting, as hard spheres 5 Å across, and with the products' parting, by detailed balance with such a meeting (or for a single product, with its falling apart at kT/h). They're forward rates, in the limit of high pressure, with any complex in a steady state. An error of 10 kJ/mol changes one eightfold at 300 °C. The shared entropies' error can be tenfold too, and isn't in the spread."}, "known_errors": ["Against measurements on small molecules, ωB97M-V missed three of our five marks. Its reaction enthalpies are off by 7 kJ/mol on average (8%) in 27 cases with no transition metal, which passed, and by 20 (24%) in 14 with one, which missed. Its 16 rates of abstraction are off threefold on average, which passed. Its 12 other rates are off twentyfold, and their changes between like cases by 106%, which missed. The worst are its only two of transition metals: Ti(NMe2)4 with NH3 is ten million times too slow, for no known reason, and Fe(CO)4 with H2, which changes spin, 20,000 times too fast. Its 20 activation energies are off by 7 kJ/mol (42%), which missed. In that order CCSD(T), which lacks that Ti case, is off by 6%, 16%, elevenfold, eightfold and 21%. Four more cases have no calculated rate. Nearly all the rates are of silanes and germanes, and none is of Mo, W, Ru, Rh or Ir, nor of an exchange between centres, a silylation, an addition to an oxo or a transfer of O.", "In 47 random cases with a rate, most of them small, a separate search from other random starts gave one over ten times higher in 1 (2%), by 300,000 times, and over ten times lower in 2.", "DFT refines only the potential's lowest saddle for a stage, unless that fails. "], "molecules": {"SiH2I2": {"spin": "singlet", "reacting_bonds": ["Si–I 2.41 Å, order 1.18"], "charges_e": ["Si +0.24"], "dipole_D": 0.84, "symmetry_number": 2}, "(CH3)2NNH2": {"spin": "singlet", "reacting_bonds": ["H–N 1.01 Å, order 0.99"], "dipole_D": 1.7, "symmetry_number": 1}, "SiH2INHN(CH3)2": {"spin": "singlet", "reacting_bonds": ["Si–N 1.70 Å, order 1.17; summed over that group's 2 donor atoms, 1.21"], "charges_e": ["Si +0.33"], "dipole_D": 2.92, "symmetry_number": 1}, "HI": {"spin": "singlet", "reacting_bonds": ["H–I 1.61 Å, order 0.99"], "dipole_D": 0.51, "symmetry_number": 1}}, "reaction_enthalpy_at_298_K_kJ_mol": {"ωB97M-V": 5.3, "PW6B95-D3(BJ)": 11.8, "PBE0-D3(BJ)": 14.2, "r²SCAN-D4": 9.5, "CCSD(T)": 7.0, "range": "8.9 kJ/mol, 93% of their mean size", "signs": "agree"}, "of_which_zero_point_kJ_mol": -13.7, "reaction_entropy_at_298_K_J_mol_K": -22.5, "ωB97M-V_reaction_free_energy_at_1_bar_kJ_mol": {"100 °C": 14.0, "200 °C": 16.6, "300 °C": 19.1, "400 °C": 21.5}, "paths": [{"whole_spin": "singlet", "tries": 208, "path": "The lowest found. A lower one may exist.", "stages": [{"saddle_between": "the reactants' complex and the products' complex, by descents on the potential, whose saddle is like this one", "imaginary_mode_cm-1": "676i", "enthalpy_over_the_free_reactants_at_298_K_kJ_mol": {"ωB97M-V": 8.8, "PW6B95-D3(BJ)": 13.6, "PBE0-D3(BJ)": 0.6, "r²SCAN-D4": -5.0, "CCSD(T)": 5.7, "range": "18.6 kJ/mol, of values near zero", "signs": "differ"}, "of_which_zero_point_kJ_mol": -10.8, "entropy_at_298_K_J_mol_K": -172.8, "parting": ["Si–I 3.77 Å, order 0.06", "H–N 1.40 Å, order 0.29"], "forming": ["Si–N 1.77 Å, order 0.95; summed over that group's 2 donor atoms, 1.00", "H–I 1.81 Å, order 0.73"], "charge_on_the_first_reactants_atoms_e": -0.17, "structure_Å": "I 0.00 0.00 0.00; Si 2.42 1.10 2.67; H 2.44 -0.36 2.82; H 1.14 1.74 3.00; I 4.12 2.06 4.09; C 4.93 1.97 0.33; H 5.89 1.53 0.03; H 4.61 2.68 -0.46; H 5.07 2.51 1.27; N 3.97 0.89 0.51; C 3.78 0.11 -0.71; H 4.75 -0.31 -0.99; H 3.39 0.72 -1.55; H 3.08 -0.71 -0.53; N 2.71 1.43 0.95; H 2.54 2.37 0.61; H 1.58 0.77 0.43"}]}], "rates": {"°C": [100, 200, 300, 400], "log10_rate_constant_cm3_per_molecule_and_s": {"ωB97M-V": [-16.6, -16.3, -16.1, -15.9], "PW6B95-D3(BJ)": [-17.3, -16.9, -16.6, -16.3], "PBE0-D3(BJ)": [-15.6, -15.5, -15.4, -15.4], "r²SCAN-D4": [-14.9, -14.9, -14.9, -14.9], "CCSD(T)": [-16.2, -16.0, -15.8, -15.7], "range": [2.4, 2.0, 1.7, 1.4]}, "ωB97M-V_log10_chance_per_collision": [-7.1, -6.9, -6.7, -6.6], "ωB97M-V_limited_at_300_°C_by": "a saddle", "ωB97M-V_tunnelling_factor_at_the_highest_saddle": [1.4, 1.3, 1.2, 1.1]}, "run_times": ["search over shapes, conformers and spins, with the learned potential OrbMol-v2, 4 runs (2 to 15 atoms): 7 to 31 s each on 4 vCPUs (AMD EPYC, Intel Xeon).", "ωB97X-D3(BJ) relaxations and vibrations, and single points in four functionals, in PySCF, 3 runs (2 to 12 atoms): 11 to 291 s each on 4 vCPUs (AMD EPYC).", "ωB97X-D3(BJ) relaxations and vibrations, and single points in four functionals, in PySCF (15 atoms): 640 s on 8 vCPUs (Intel Xeon).", "search for a reaction's path, with the learned potential OrbMol-v2, 2 runs (17 atoms): 397 to 714 s each on 16 vCPUs (AMD EPYC, Intel Xeon).", "ωB97X-D3(BJ) saddle search and vibrations, and single points in four functionals, in PySCF (17 atoms): 1,585 s on 8 vCPUs (AMD EPYC).", "CCSD(T) in a triple-zeta basis, and MP2 in that and a quadruple-zeta one, in PySCF (17 atoms): 3,332 s on 32 vCPUs (Intel Xeon).", "CCSD(T) in a triple-zeta basis, and MP2 in that and a quadruple-zeta one, in PySCF, 2 runs (5 to 12 atoms): 122 to 357 s each on 8 vCPUs (AMD EPYC).", "CCSD(T) in a triple-zeta basis, and MP2 in that and a quadruple-zeta one, in PySCF (15 atoms): 1,562 s on 16 vCPUs (AMD EPYC).", "CCSD(T) in a triple-zeta basis, and MP2 in that and a quadruple-zeta one, in PySCF (2 atoms): 5 s on 4 vCPUs (AMD EPYC)."]}